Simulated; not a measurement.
{"material": "Pnma BiF₃(101) on R-3m Ge₄As₂Te₇(0001)", "family": "junctions of semiconductors and insulators", "design": {"substrate": "Ge4As2Te7", "film": "BiF3", "fit": 1}, "method": "One abrupt interface between two stoichiometric slabs in vacuum, at 0 K, with the film strained to the substrate. Indices are on the axes of each space group's standard setting. Each crystal was relaxed beforehand in r²SCAN+rVV10 in VASP. The learned potential PET-MAD ranked its faces and endings, and with D3 chose the arrangement, and but for magnetic metals and some other magnets set the film's thinning and inner displacements and each slab's far face, which DFT holds as they are. r²SCAN+rVV10 in our DFT code (PAW, 480 eV, dipole correction) relaxed up to 6 Å on each side of the interface, and the same atoms of each slab alone, for up to three pairs of endings. The values are those of the pair with the highest work of separation less the cost of its two cuts, which is the potential's less what the bare slabs gain in DFT. Band edges are those of the unstrained bulk crystals in HSE06, plus any spin–orbit shift, lined up by the atoms' potentials in each slab's middle, and followed to the interface along any field there. The spin–orbit shifts of Ge₄As₂Te₇ and BiF₃ are HSE06's own, on that build. They're how far the whole zone's edges move, against the mean potential, when the coupling is turned on.", "check_against_measurements": {"summary": "The valence offsets were compared with published measurements on 103 pairs, whatever face was measured, and the conduction offsets on 40, many of them derived from measured gaps. They were 0.91 and 0.93 eV off (root mean square). Half of the valence offsets were within 0.38 eV, but 19 missed by over 1 eV, and the worst by 3.9 eV. Sorted afterwards, those with a face that is said to be made neutral by a partly filled plane, or with a warning of a field, did no better than predicting no change, and those with a gap of over 6 eV were about 1.2 eV off. The work and the dipole are unchecked. About a fifth of the library was added after this comparison: most of its magnets, ordered alloys and semimetals, every crystal of over 24 atoms, and those with Pr, Nd or a noble gas.", "properties": {"valence offset": {"bar": "missed, with a mean error in a change of 0.92 eV, against a bar of 0.35 and 1.76 for predicting no change", "least_change_taken_as_resolved": "0.95 eV"}, "conduction offset": {"bar": "missed, with a mean error in a change of 0.70 eV, against a bar of 0.35 and 1.42 for predicting no change", "least_change_taken_as_resolved": "0.95 eV"}}}, "known_limit": "Our DFT code often warns that a k-mesh, which is shifted off Γ, lacks the crystal's symmetry. For 107 bulk crystals with that warning, the HSE06 gaps were within 0.1 eV of VASP's. Its effect on the slabs is untested.", "warnings": ["Nothing tests how far the two crystals would react in time, or whether this interface could be grown. Other faces, endings or oxygen contents can give very different values."], "caution": "Some of these results are doubtful; see the notes after them.", "substrate": {"formula": "Ge4As2Te7", "space_group": "R-3m", "lattice_lengths_A": [4.142, 4.142, 70.963], "face": "(0001)", "cells_in_the_ending": 1, "outer_planes_before_relaxing": "Te, As at 1.5 Å", "on_the_relaxed_bare_face": "each element's outermost atom lies at a depth of 0.0 Å for Te, 1.5 Å for As and 5.1 Å for Ge", "hse06_gap_eV": 0.12, "r2scan_rvv10_gap_without_spin_orbit_coupling_eV": 0.11, "spin_orbit_coupling_included": true, "bare_ionisation_energy_eV": 4.52, "bare_electron_affinity_eV": 4.4}, "film": {"formula": "BiF3", "space_group": "Pnma", "lattice_lengths_A": [6.781, 7.146, 4.369], "face": "(101)", "cells_in_the_ending": 1, "outer_planes_before_relaxing": "F, F at 0.5 Å, BiF₂ at 1.2 Å, BiF₂ at 1.8 Å (the cut goes through a plane of F₂, and leaves it partly filled, with F)", "on_the_relaxed_bare_face": "each element's outermost atom lies at a depth of 0.0 Å for F and 1.2 Å for Bi", "note": "The lattice lengths are the unstrained crystal's, and the bare levels the strained film's.", "hse06_gap_eV": 5.42, "r2scan_rvv10_gap_without_spin_orbit_coupling_eV": 5.67, "spin_orbit_coupling_included": true, "bare_ionisation_energy_eV": 9.4, "bare_electron_affinity_eV": 3.99}, "fit": "1 cell of BiF₃(101) on 4 of Ge₄As₂Te₇(0001), with [010] along [10-10], in 59.4 Å² and 132 atoms; the film is strained by +2.7% and +0.4% in the plane and −1.1% along its normal", "values": {"valence_offset_eV": -4.61, "conduction_offset_eV": 0.68, "work_of_separation_J_per_m2": 0.28, "shortest_distance_across_A": 3.02, "interface_dipole_eV": 0.27, "alignment": "straddling (type I), with the lower conduction edge in Ge₄As₂Te₇ and the higher valence edge in Ge₄As₂Te₇"}, "standard_errors": {}, "definitions": {"valence_offset_eV": "The film's valence edge less the substrate's.", "conduction_offset_eV": "The film's conduction edge less the substrate's.", "work_of_separation_J_per_m2": "The energy to part the interface into two relaxed slabs, with the film still strained.", "shortest_distance_across_A": "The shortest distance between an atom of the substrate and one of the film.", "interface_dipole_eV": "How far joining raises the film's levels against the substrate's, from where a common vacuum level puts them."}, "search": ["the learned potential PET-MAD, with D3's dispersion, relaxed 32 placings, and has a work of separation of 0.33 J/m² for this one", "Ge₄As₂Te₇ ends, before relaxing and in one cell of its face, in Te, As at 1.5 Å", "BiF₃ ends, before relaxing and in one cell of its face, in F, F at 0.5 Å, BiF₂ at 1.2 Å, BiF₂ at 1.8 Å (the cut goes through a plane of F₂, and leaves it partly filled, with F)"], "other_endings": [], "bonding": "shortest distance across 3.02 Å (F–Te, the film's atom first); contacts within 1.17 times their covalent radii and 0.7 Å of both atoms' shortest: none", "structure": {"cell_A": [[0.0, 7.175, 0.0], [-8.285, 0.0, 0.0], [0.0, 0.0, 56.0]], "symbols": "Te As Te Ge Te Ge Te Ge Te Ge Te As Te Te As Te Ge Te Ge Te Ge Te Ge Te As Te Te As Te Ge Te Ge Te Ge Te Ge Te As Te Te As Te Ge Te Ge Te Ge Te Ge Te As Te F F F F Bi F F Bi Bi F F Bi F F F F F F F F Bi F F Bi Bi F F Bi F F F F F F F F Bi F F Bi Bi F F Bi F F F F F F F F Bi F F Bi Bi F F Bi F F F F F F F F Bi F F Bi Bi F F Bi F F F F", "substrate_atoms": 52, "positions_from_the_learned_potential_A": [[-8.28, 0.0, 7.45], [-4.14, 2.39, 8.98], [-2.07, 1.2, 10.82], [-4.14, 0.0, 12.48], [-4.14, 2.39, 14.28], [-2.07, 1.2, 15.99], [-4.14, 0.0, 17.75], [-4.14, 2.39, 19.51], [-2.07, 1.2, 21.23], [-2.07, 3.59, 23.02], [-4.13, 2.39, 24.69], [-2.12, 1.25, 26.55], [-6.16, 3.59, 28.07], [-2.07, 3.59, 7.45], [-6.21, 5.98, 8.98], [-4.14, 4.78, 10.82], [-6.21, 3.59, 12.48], [-6.21, 5.98, 14.28], [-4.14, 4.78, 15.99], [-6.21, 3.59, 17.75], [-6.21, 5.98, 19.51], [-4.14, 4.78, 21.23], [-4.14, 7.17, 23.02], [-6.23, 6.0, 24.64], [-4.18, 4.74, 26.57], [-0.01, 7.12, 28.1], [-4.14, 0.0, 7.45], [-8.28, 2.39, 8.98], [-6.21, 1.2, 10.82], [-8.28, 0.0, 12.48], [-8.28, 2.39, 14.28], [-6.21, 1.2, 15.99], [0.0, 0.0, 17.75], [-8.28, 2.39, 19.51], [-6.21, 1.2, 21.23], [-6.21, 3.59, 23.02], [-8.27, 2.36, 24.65], [-6.25, 1.16, 26.57], [-2.13, 3.65, 28.03], [-6.21, 3.59, 7.45], [-2.07, 5.98, 8.98], [-8.28, 4.78, 10.82], [-2.07, 3.59, 12.48], [-2.07, 5.98, 14.28], [0.0, 4.78, 15.99], [-2.07, 3.59, 17.75], [-2.07, 5.98, 19.51], [-0.0, 4.78, 21.23], [-0.0, 7.17, 23.02], [-2.04, 5.98, 24.67], [-0.1, 4.89, 26.54], [-4.14, 0.01, 28.08], [-3.13, 5.9, 48.55], [-7.6, 5.92, 48.07], [-1.03, 1.01, 47.74], [-1.05, 3.68, 47.71], [-5.03, 5.93, 47.29], [-5.77, 1.06, 47.06], [-5.76, 3.65, 47.07], [-1.22, 5.93, 47.08], [-8.08, 2.34, 46.52], [-3.5, 0.1, 46.36], [-3.5, 4.62, 46.33], [-4.24, 2.34, 45.91], [-8.05, 0.1, 45.67], [-8.06, 4.6, 45.66], [-1.59, 2.35, 45.19], [-5.57, 5.93, 45.13], [-6.05, 2.35, 44.68], [-1.73, 5.94, 44.39], [-3.65, 1.08, 43.96], [-3.66, 3.61, 43.94], [-7.71, 5.93, 43.74], [-8.25, 1.07, 43.24], [-8.25, 3.62, 43.23], [-3.82, 5.92, 43.24], [-2.0, 2.34, 42.82], [-5.89, 0.07, 42.79], [-5.88, 4.64, 42.79], [-6.51, 2.34, 42.32], [-2.18, 0.06, 42.09], [-2.19, 4.62, 42.1], [-4.05, 2.35, 41.47], [-8.02, 5.95, 41.41], [-0.23, 2.33, 40.99], [-4.23, 5.93, 40.91], [-6.08, 1.04, 40.32], [-6.05, 3.67, 40.31], [-1.76, 5.94, 40.08], [-2.39, 1.03, 39.59], [-2.39, 3.65, 39.6], [-6.27, 5.94, 39.57], [-4.43, 2.34, 39.19], [-0.04, 0.07, 39.16], [-0.03, 4.64, 39.16], [-0.65, 2.34, 38.69], [-4.61, 0.06, 38.46], [-4.62, 4.62, 38.47], [-6.48, 2.35, 37.84], [-2.16, 5.95, 37.78], [-2.66, 2.33, 37.36], [-6.66, 5.93, 37.28], [-0.22, 1.04, 36.69], [-0.2, 3.67, 36.68], [-4.19, 5.94, 36.45], [-4.82, 1.03, 35.96], [-4.82, 3.65, 35.97], [-0.42, 5.94, 35.94], [-6.86, 2.37, 35.6], [-2.42, 0.03, 35.53], [-2.42, 4.66, 35.55], [-2.93, 2.35, 35.06], [-7.08, 0.06, 34.7], [-7.08, 4.64, 34.71], [-0.68, 2.35, 34.37], [-4.71, 5.93, 34.07], [-5.2, 2.36, 33.54], [-0.83, 5.95, 33.54], [-2.72, 0.98, 33.17], [-2.72, 3.72, 33.17], [-6.55, 5.95, 32.83], [-7.32, 0.99, 32.13], [-7.29, 3.69, 32.14], [-2.7, 5.93, 32.33], [-1.17, 2.34, 31.73], [-4.95, 0.09, 31.71], [-4.93, 4.6, 31.69], [-5.53, 2.37, 31.44], [-1.54, 0.12, 31.03], [-1.48, 4.6, 31.07], [-3.28, 2.36, 30.83], [-0.07, 2.35, 29.86]], "relaxed_positions_A": [[-8.28, 0.0, 7.45], [-4.14, 2.39, 8.98], [-2.07, 1.2, 10.82], [-4.14, 0.0, 12.48], [-4.14, 2.39, 14.28], [-2.07, 1.2, 15.99], [-4.14, 0.0, 17.75], [-4.14, 2.39, 19.51], [-2.07, 1.2, 21.23], [-2.07, 3.59, 23.02], [-4.12, 2.36, 24.73], [-2.09, 1.33, 26.52], [-6.12, 3.55, 28.14], [-2.07, 3.59, 7.45], [-6.21, 5.98, 8.98], [-4.14, 4.78, 10.82], [-6.21, 3.59, 12.48], [-6.21, 5.98, 14.28], [-4.14, 4.78, 15.99], [-6.21, 3.59, 17.75], [-6.21, 5.98, 19.51], [-4.14, 4.78, 21.23], [-4.14, 7.17, 23.02], [-6.2, 5.97, 24.7], [-4.19, 4.78, 26.65], [0.01, 7.14, 28.11], [-4.14, 0.0, 7.45], [-8.28, 2.39, 8.98], [-6.21, 1.2, 10.82], [-8.28, 0.0, 12.48], [-8.28, 2.39, 14.28], [-6.21, 1.2, 15.99], [0.0, 0.0, 17.75], [-8.28, 2.39, 19.51], [-6.21, 1.2, 21.23], [-6.21, 3.59, 23.02], [-8.27, 2.35, 24.73], [-6.23, 1.17, 26.62], [-2.08, 3.64, 28.04], [-6.21, 3.59, 7.45], [-2.07, 5.98, 8.98], [-8.28, 4.78, 10.82], [-2.07, 3.59, 12.48], [-2.07, 5.98, 14.28], [0.0, 4.78, 15.99], [-2.07, 3.59, 17.75], [-2.07, 5.98, 19.51], [0.0, 4.78, 21.23], [0.0, 7.17, 23.02], [-2.04, 5.97, 24.73], [-0.15, 4.97, 26.49], [-4.14, -0.04, 28.13], [-3.19, 5.93, 48.5], [-7.66, 5.95, 48.02], [-1.09, 1.04, 47.69], [-1.1, 3.71, 47.67], [-5.09, 5.96, 47.24], [-5.83, 1.08, 47.01], [-5.82, 3.68, 47.02], [-1.27, 5.95, 47.03], [-8.14, 2.37, 46.48], [-3.56, 0.13, 46.31], [-3.56, 4.64, 46.28], [-4.3, 2.37, 45.86], [-8.11, 0.13, 45.62], [-8.12, 4.63, 45.61], [-1.65, 2.37, 45.14], [-5.63, 5.95, 45.08], [-6.11, 2.38, 44.63], [-1.79, 5.96, 44.34], [-3.71, 1.1, 43.91], [-3.72, 3.64, 43.89], [-7.77, 5.96, 43.69], [-8.31, 1.1, 43.19], [-8.31, 3.65, 43.18], [-3.88, 5.95, 43.19], [-2.06, 2.37, 42.77], [-5.95, 0.09, 42.74], [-5.94, 4.67, 42.74], [-6.57, 2.37, 42.27], [-2.24, 0.09, 42.04], [-2.24, 4.65, 42.05], [-4.1, 2.37, 41.42], [-8.08, 5.98, 41.36], [-0.29, 2.36, 40.94], [-4.29, 5.96, 40.86], [-6.14, 1.07, 40.27], [-6.11, 3.7, 40.26], [-1.81, 5.97, 40.03], [-2.44, 1.06, 39.54], [-2.45, 3.68, 39.55], [-6.33, 5.97, 39.52], [-4.49, 2.37, 39.14], [-0.1, 0.09, 39.11], [-0.09, 4.67, 39.11], [-0.71, 2.37, 38.64], [-4.67, 0.09, 38.41], [-4.68, 4.65, 38.42], [-6.54, 2.37, 37.79], [-2.22, 5.98, 37.73], [-2.72, 2.36, 37.31], [-6.72, 5.96, 37.23], [-0.28, 1.07, 36.64], [-0.26, 3.7, 36.63], [-4.25, 5.97, 36.4], [-4.88, 1.06, 35.91], [-4.88, 3.68, 35.92], [-0.47, 5.97, 35.89], [-6.93, 2.4, 35.52], [-2.49, 0.06, 35.54], [-2.49, 4.68, 35.55], [-3.03, 2.38, 34.97], [-7.13, 0.06, 34.67], [-7.13, 4.68, 34.7], [-0.73, 2.37, 34.33], [-4.78, 5.94, 34.05], [-5.22, 2.38, 33.54], [-0.91, 6.01, 33.54], [-2.77, 0.97, 33.16], [-2.78, 3.77, 33.17], [-6.59, 6.0, 32.78], [-7.39, 0.99, 32.23], [-7.34, 3.67, 32.19], [-2.73, 5.97, 32.26], [-1.12, 2.38, 31.74], [-5.01, 0.09, 31.74], [-5.0, 4.61, 31.66], [-5.53, 2.42, 31.37], [-1.56, 0.18, 31.03], [-1.45, 4.63, 31.09], [-3.34, 2.41, 30.87], [0.09, 2.36, 29.99]], "largest_force_eV_per_A": 0.168}, "notes_on_the_results": {"warnings": ["Spin–orbit coupling may close or invert Ge₄As₂Te₇'s gap, so its edges may be out by a few tenths of an eV.", "BiF₃'s bare levels, and so the dipole, are those of its partly filled plane, and may be far from a real surface's. So may the line-up, where the crystals hardly bond.", "The comparison with measurements had no search of the whole zone, and took every spin–orbit shift from r²SCAN, so it doesn't test how the edges of Ge₄As₂Te₇ and BiF₃ are found here."]}, "run_times": ["structure search with the learned potential PET-MAD and D3 (132 atoms): 478 s on 16 vCPUs (Intel Xeon).", "r²SCAN+rVV10 potentials and edges of a bulk crystal in our DFT code, 2 runs (13 to 16 atoms): 6 to 8 s each on 16 vCPUs (AMD EPYC).", "HSE06 band edges of a bulk crystal in our DFT code, 2 runs (13 to 16 atoms): 12 to 43 s each on 16 vCPUs (AMD EPYC, Intel Xeon).", "r²SCAN+rVV10 relaxation of a slab in our DFT code, 3 runs (52 to 132 atoms): 26 to 571 s each on 16 vCPUs (AMD EPYC).", "r²SCAN+rVV10 single point of a slab in our DFT code, 3 runs (52 to 132 atoms): 33 to 329 s each on 16 vCPUs (AMD EPYC).", "HSE06 band edges of Ge₄As₂Te₇, at listed points and over the zone, in our DFT code (13 atoms): 103 s on 16 vCPUs (AMD EPYC).", "HSE06 band edges of Ge₄As₂Te₇ over the zone, without and with spin–orbit coupling, each started from r²SCAN, in our DFT code (13 atoms): 436 s on 16 vCPUs (Intel Xeon).", "HSE06 band edges of BiF₃, at listed points and over the zone, in our DFT code (16 atoms): 13 s on 16 vCPUs (AMD EPYC).", "HSE06 band edges of BiF₃ over the zone, without and with spin–orbit coupling, each started from r²SCAN, in our DFT code (16 atoms): 72 s on 16 vCPUs (Intel Xeon)."]}